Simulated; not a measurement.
{"property": "migration barrier, by several methods", "host": "AlAs", "host_structure": "zinc-blende", "defect": "interstitial Sn", "charge": 0, "unpaired_electrons": 0, "definition": "The highest point of the lowest path that was found on which the guest can travel without end in at least one direction, counted from the defect's lowest form (a form is a relaxed local minimum), at a fixed charge and spin. As for diffusion in equilibrium, the path needn't pass through that form, though a guest that starts there has to get out of it first. The guest may take a host atom's site while that atom stays beside it (within 3.3 Å for the lowest form, unless the path has a lower one, and about 4.7 Å on the way, or 0.3 Å more in the larger cell). It leaves out the energy to form the defect, and any trapping at others. That path is r²SCAN's, for travel in all three dimensions. A rough first look in r²SCAN tried the charges +4, +2 and 0. This one was taken as the lowest of those over part of the gap. It needn't be the stable one at a given Fermi level.", "in_every_method": "The structures are r²SCAN's, in fixed supercells on the host's r²SCAN lattice, and the other methods' values are at those. A method shares the doubts of those that it builds on. There is no zero-point, thermal or spin–orbit term, and the two functionals have no added dispersion term. The values are for supercells with no spin polarisation, and a state with opposite moments on two parts of the defect can be lower.", "check_against_measurements": "The measured barriers were of guests and vacancies, mostly in silicon, all under 2.1 eV, and none of a halogen. RPA+ and CCSD(T) came no nearer than r²SCAN. The search can miss a lower form or path, which no later method would mend, and a measured barrier can include trapping or be along a harder direction.", "methods": [{"method": "r²SCAN", "program": "dft", "how": "Plane-wave PAW DFT, on the host's r²SCAN lattice, with the supercell fixed and all atoms free. Forms were relaxed from many starts and joined by climbing-image elastic bands, in r²SCAN at 420 eV, in 64 sites with 2×2×2 k-points. The search then went on from its low forms and hops in 216 sites with one mean-value k-point. In all it took 120 relaxations and 86 bands in r²SCAN. r²SCAN's barrier is from single points on the deciding structures, at 520 eV with 2×2×2 k-points. Those runs were made earlier, and aren't among the times below.", "known_error": "It missed 20 measured barriers in covalent semiconductors by 0.11 eV on average (at worst 0.75 too low).", "barrier_eV": 0.82}, {"method": "HSE06", "program": "dft", "how": "r²SCAN's value, plus the change from r²SCAN to HSE06 in self-consistent single points, in 64 sites at 520 eV with 2×2×2 k-points.", "known_error": "It missed 20 measured barriers in covalent semiconductors by 0.14 eV on average (at worst 0.76 too low).", "barrier_eV": 0.87}, {"method": "RPA+ on r²SCAN's orbitals", "program": "dft", "how": "r²SCAN's value, plus the change from r²SCAN to exact exchange with random-phase correlation and a local short-range correction, evaluated once on r²SCAN's orbitals. That is for the whole cell of 64 sites at 500 eV, without the cores' correlation, at the one k-point (½, ½, 0).", "known_error": "It missed 19 measured barriers in covalent semiconductors by 0.11 eV on average (at worst 0.78 too low). Another k-point moved its change by up to 0.24 eV in a test with a small gap, and by 0.03 or less in four others.", "barrier_eV": 0.78, "each_run_with_its_scf": ["14.8 minutes on 32 vCPUs, with 19 GiB", "17.7 minutes on 32 vCPUs, with 19 GiB"]}, {"method": "RPA+ on HSE06's orbitals", "program": "dft", "how": "HSE06's value, plus the change from HSE06 to exact exchange with random-phase correlation and a local short-range correction, evaluated once on HSE06's orbitals. That is for the whole cell of 64 sites at 500 eV, without the cores' correlation, at the one k-point (½, ½, 0).", "known_error": "It missed 20 measured barriers in covalent semiconductors by 0.11 eV on average (at worst 0.77 too low). Other k-points moved its change by up to 0.05 eV in five hops in Si and Ge.", "barrier_eV": 0.79, "each_run_with_its_scf": ["19.9 minutes on 32 vCPUs, with 25 GiB", "14.2 minutes on 32 vCPUs, with 25 GiB"]}, {"method": "CCSD(T) embedded in RPA+", "program": "dft", "how": "The value in RPA+ on HSE06's orbitals, plus the change when coupled cluster with singles, doubles and perturbative triples replaces it for 86 electrons on and around 1 Sn, 4 Al and 4 As, in the same cell and at the same k-point. It keeps about 8 to 11 virtual natural orbitals for each occupied one, with an MP2 correction for more. The rest of the crystal stays in RPA+.", "known_error": "It missed 20 measured barriers in covalent semiconductors by 0.11 eV on average (at worst 0.73 too low). A larger region or more virtual orbitals moved it by up to 0.03 eV in five simple closed-shell hops.", "doubts": ["Some of these results are doubtful; see the notes after them."], "barrier_eV": 0.76, "each_run_with_its_scf_and_rpa": ["108.8 minutes on 60 vCPUs, with 55 GiB", "142.1 minutes on 60 vCPUs, with 54 GiB"], "notes_on_the_results": {"doubts": ["The region's orbitals weren't clearly set apart from the rest in both structures, so the two regions may not be alike."]}}], "warnings_in_those_runs": {"correlation_precision": "With these settings, the correlated method runs partly below double precision."}, "structures": {"about": "r²SCAN's places in the smaller cell, in Å, of the atoms near the change, at the minimum and then at the saddle, where like atoms are paired by nearness. The saddle needn't lie beside the minimum, so the arrows needn't show a single hop, and an atom's periodic image may be nearer to the guest than the place that is shown. A star marks CCSD(T)'s region.", "unit_cell_ang": [[5.678, 0.0, 0.0], [0.0, 5.678, 0.0], [0.0, 0.0, 5.678]], "supercell_ang": [[0.0, -11.356, 0.0], [-11.356, 0.0, 0.0], [0.0, 0.0, -11.356]], "atoms": ["Sn* 0.00 0.00 0.00 → 1.55 0.51 0.23", "Al* -0.12 -2.03 2.03 → 0.38 -1.38 1.40", "As* 2.44 0.60 -0.60 → 3.31 1.09 -1.53", "Al* 3.68 -1.04 -1.90 → 3.77 -1.19 -1.99", "As* -0.76 -2.58 -0.50 → -0.72 -2.52 -0.42", "As* 2.24 -2.46 2.46 → 2.20 -2.52 2.51", "Al* 3.68 1.89 1.04 → 3.73 1.86 0.99", "As* -0.76 0.50 2.58 → -0.79 0.42 2.57", "Al* 0.84 1.96 -1.96 → 0.79 1.86 -1.95", "As 5.06 0.42 -3.29 → 5.19 0.40 -3.41", "Al -2.08 -1.18 3.84 → -2.15 -1.04 3.93", "Al -2.08 -3.85 1.17 → -2.11 -3.91 1.02", "Al 0.82 -3.91 3.91 → 0.76 -3.91 3.89", "Al -2.11 1.88 0.97 → -2.08 1.83 1.00", "Al -2.11 -0.97 -1.88 → -2.06 -0.99 -1.82", "As 2.26 3.34 -3.34 → 2.17 3.38 -3.34", "As 5.06 3.29 -0.42 → 5.12 3.38 -0.38", "Al 3.64 1.83 -4.69 → 3.61 1.85 -4.67", "Al 6.44 1.84 -1.84 → 6.45 1.85 -1.83"]}, "run_times": ["r²SCAN single point, in the DFT code, 2 runs (65 atoms): 16 s each on 16 vCPUs (AMD EPYC).", "HSE06 single point, in the DFT code, 2 runs (65 atoms): 84 to 112 s each on 16 vCPUs (AMD EPYC).", "RPA+ single point on r²SCAN's orbitals, in the DFT code, 2 runs (65 atoms): 890 to 1,065 s each on 32 vCPUs (AMD EPYC).", "RPA+ single point on HSE06's orbitals, in the DFT code, 2 runs (65 atoms): 854 to 1,192 s each on 32 vCPUs (AMD EPYC).", "CCSD(T) within RPA+ single point on HSE06's orbitals, in the DFT code, 2 runs (65 atoms): 6,526 to 8,525 s each on 60 vCPUs (Intel Xeon)."]}